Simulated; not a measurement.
{"formula": "La8Sb3P3", "space_group": "C2", "property": "Bader charges", "method": {"name": "r²SCAN+rVV10, with Bader's analysis of the density", "program": "our DFT code", "known_error": "In our tests on over 100 crystals, our DFT code's and VASP's mean charges of an element differed by 0.01 e in the median, and by about 0.3 e at most, in perchlorates, where our DFT code's match a calculation with all the electrons."}, "notes": ["Sites are numbered by element in the order of the structure's list, and are given only where an element's atoms differ by 0.05 e or more.", "A Bader charge is not an oxidation state: in a salt it's usually smaller, and in an alloy it also counts how the atoms share the space.", "Our own script averages the atoms' charges, and gives any maximum of the density on a bond between two like atoms of a non-metal or metalloid to those atoms.", "Electrons between the atoms, as in an electride, count as an atom's unless the density has a maximum there.", "The values leave out spin–orbit coupling."], "caution": "The crystal's structure or ground state is in some doubt; see the notes after the results.", "structure": {"cell": {"a": 13.15, "b": 9.295, "c": 9.302, "beta": 133.96}, "sites": [["La", "4c", 0.0759, 0, 0.4011], ["La", "4c", 0.0814, 0.6163, 0.2769], ["La", "4c", 0.161, 0.3748, 0.7135], ["La", "4c", 0.1916, 0.228, 0.1386], ["Sb", "2a", 0, 0.9195, 0], ["Sb", "4c", 0.2437, 0.5548, 0.1098], ["P", "2b", 0, 0.6887, 0.5], ["P", "4c", 0.128, 0.3053, 0.3737]], "relaxed_in": "r²SCAN+rVV10", "starting_structure": "a guess, made by putting other elements into another crystal's structure, and relaxing or resizing it with learned potentials"}, "values": {"mean_charges_e": {"La": 1.32, "Sb": -1.68, "P": -1.84}, "charges_of_unlike_sites_e": {"La1": 1.29, "La2": 1.37, "La3": 1.23, "La4": 1.39}, "mean_basin_volumes_Å3": {"La": 24.6, "Sb": 39.5, "P": 31.3}}, "ground_state": {"method": "r²SCAN+rVV10", "program": "our DFT code", "energy_above_hull_meV_per_atom": 61, "magnetic_order": "ferromagnetic", "kind_of_order_is_decided_in_this_method": false}, "notes_on_the_results": {"notes": ["The remaining notes are on the crystal's structure and ground state.", "The magnetic order is undecided, since a rougher run with opposed spins, which are slight within the atomic spheres, ended near or below parallel spins and wasn't followed up. DFT often gives a metal weak moments that the real one lacks, so this one's may not be real."]}, "run_times": {"this_property": ["Our DFT code, r²SCAN+rVV10 single point with Bader charges (14 atoms, 6×6×6 k-mesh, spin-polarised): 4.3 min on 16 vCPUs (Intel Xeon)."]}}